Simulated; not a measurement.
{"formula": "TlPtF6", "space_group": "R-3", "property": "magnetic ground state among collinear orders", "method": {"name": "r²SCAN", "program": "dft", "known_error": "On insulators without a U in our tests, it told rightly whether a magnet has a net moment or is an antiferromagnet in 124 of 135, missed measured ordered moments by 0.4 μB on average, and gave an order to 9 of 22 that really have none. Its competing phases and elements may have used any of our builds. Put on one zero, their energies agreed within 0.13 meV per atom in nine of ten, but about one magnetic run in fifty ended in another state."}, "notes": ["The values leave out spin–orbit coupling.", "In our tests on compounds of Rh, Ir, Pd, Pt or Au with oxygen or a halogen, the gap in r²SCAN was typically 30 to 50% narrower than HSE06's, which may itself be too wide."], "values": {"magnetic_order": "none", "kind_of_order_is_decided_in_this_method": true, "net_moment_μB_per_formula_unit": 0.0}, "structure": {"cell": {"a": 5.223, "c": 32.563}, "sites": [["Tl", "3a", 0, 0, 0], ["Tl", "3b", 0, 0, 0.5], ["Pt", "6c", 0, 0, 0.2388], ["F", "18f", 0.0157, 0.3606, 0.4635], ["F", "18f", 0.0076, 0.3002, 0.2726]], "relaxed_in": "r²SCAN", "starting_structure": "a guess, made by putting other elements into another crystal's structure, and relaxing or resizing it with learned potentials"}, "ground_state": {"method": "r²SCAN", "program": "dft", "energy_above_hull_meV_per_atom": 9}, "notes_on_the_results": {"notes": ["No moments survive from a start with parallel spins."]}}